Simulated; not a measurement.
{"material": "Fm-3m TiN(100) on F-43m ZnS(110)", "family": "metals on semiconductors and insulators", "design": {"substrate": "ZnS", "film": "TiN", "fit": 1}, "method": "One abrupt interface between two stoichiometric slabs in vacuum, at 0 K, with the film strained to the substrate. Indices are on the axes of each space group's standard setting. Each crystal was relaxed beforehand in r²SCAN+rVV10 in VASP. The learned potential PET-MAD ranked its faces and endings, and with D3 chose the arrangement, and but for magnetic metals and some other magnets set the film's thinning and inner displacements and each slab's far face, which DFT holds as they are. r²SCAN+rVV10 in our DFT code (PAW, 480 eV, dipole correction) relaxed up to 6 Å on each side of the interface, and the same atoms of each slab alone, for up to three pairs of endings. The values are those of the pair with the highest work of separation less the cost of its two cuts, which is the potential's less what the bare slabs gain in DFT. Band edges are those of the unstrained bulk crystals in HSE06, plus any spin–orbit shift from r²SCAN in VASP, lined up by the atoms' potentials in each slab's middle, and followed to the interface along any field there.", "check_against_measurements": {"summary": "The barriers were compared with published measurements on 249 pairs, whatever face was measured and with a pair's two barriers related by its measured gap, and were 0.45 eV off for electrons and 0.53 for holes (root mean square), with the largest misses on wide gaps. Their differences between two substrates under one metal beat predicting none, though for electrons only narrowly without the gaps of over 5 eV, but those between two metals on one substrate didn't: they were 0.44 eV off against 0.38, though 70% of those measured at 0.2 eV or more had the right sign. The works were compared with those of 62 pairs, mostly from liquid drops on ceramics or glass and then raised by 28% (the median by which the solid metals' calculated surface energies exceed their liquids' measured surface tensions), and were 0.76 J/m² too high on average, most of all on nitrides, SiC and diamond, and their differences were worse than predicting none (1.04 against 0.54 J/m²). The dipole is unchecked. Where two metals' barriers were calculated to differ by 0.65 eV or more, the measured difference was typically a third of that, so a ranking of metals is the calculation's, and may not hold in real contacts. The 25 electron barriers that were calculated at 0.6 eV or less, with 1.5 eV or more for holes, were 0.5 eV too low on average. About a fifth of the library was added after this comparison: most of its magnets, ordered alloys and semimetals, every crystal of over 24 atoms, and those with Pr, Nd or a noble gas. Eleven electron barriers with those metals, seven of them Cr's, were then 0.77 eV off, or 0.43 without Cr on BN, which was 2.2 eV too low. Three more were stopped unfinished.", "properties": {"electron barrier": {"bar": "missed, with an error in a change of substrate of 0.63 eV, against a bar of 0.40 and 1.31 for predicting no change", "least_change_taken_as_resolved": "0.65 eV"}, "hole barrier": {"bar": "missed, with an error in a change of substrate of 0.80 eV, against a bar of 0.40 and 1.71 for predicting no change", "least_change_taken_as_resolved": "0.8 eV"}}, "failed": {"a barrier's change between two metals on one substrate": "an error of 0.44 eV, against a bar of 0.40 and 0.38 for predicting no change", "work of separation": "an error in a change of 1.04 J/m², against a bar of 0.45 and 0.54 for predicting no change"}}, "known_limit": "Against measurements of liquid metals on crystals with a gap, this method's works of separation did worse than predicting no change. They are those of ideal, clean faces, and can be many times the measured ones, above all on diamond, SiC and nitrides. Our DFT code often warns that a k-mesh, which is shifted off Γ, lacks the crystal's symmetry. For 107 bulk crystals with that warning, the HSE06 gaps were within 0.1 eV of VASP's. Its effect on the slabs is untested.", "warnings": ["Nothing tests how far the two crystals would react in time, or whether this interface could be grown. Other faces, endings or oxygen contents can give very different values."], "substrate": {"formula": "ZnS", "space_group": "F-43m", "lattice_lengths_A": [5.37, 5.37, 5.37], "face": "(110)", "cells_in_the_ending": 1, "outer_planes_before_relaxing": "ZnS, ZnS at 1.9 Å", "on_the_relaxed_bare_face": "each element's outermost atom lies at a depth of 0.0 Å for S and 0.6 Å for Zn", "hse06_gap_eV": 3.4, "r2scan_rvv10_gap_without_spin_orbit_coupling_eV": 2.7, "spin_orbit_coupling_included": true, "bare_ionisation_energy_eV": 6.79, "bare_electron_affinity_eV": 3.39}, "film": {"formula": "TiN", "space_group": "Fm-3m", "lattice_lengths_A": [4.233, 4.233, 4.233], "face": "(100)", "cells_in_the_ending": 1, "outer_planes_before_relaxing": "TiN, TiN at 2.1 Å", "on_the_relaxed_bare_face": "each element's outermost atom lies at a depth of 0.0 Å for N and 0.2 Å for Ti", "note": "The lattice lengths are the unstrained crystal's, and the bare levels the strained film's.", "bare_work_function_eV": 2.89}, "fit": "9 cells of TiN(100) on 4 of ZnS(110), with [01-2] along [1-1-1], in 81.6 Å² and 188 atoms; the film is strained by +3.6% and −2.3% in the plane and −0.1% along its normal", "values": {"electron_barrier_eV": 0.69, "hole_barrier_eV": 2.71, "work_of_separation_J_per_m2": 0.62, "shortest_distance_across_A": 2.64, "interface_dipole_eV": -1.19}, "standard_errors": {}, "definitions": {"electron_barrier_eV": "The substrate's conduction edge less the Fermi level.", "hole_barrier_eV": "The Fermi level less the substrate's valence edge.", "work_of_separation_J_per_m2": "The energy to part the interface into two relaxed slabs, with the film still strained.", "shortest_distance_across_A": "The shortest distance between an atom of the substrate and one of the film.", "interface_dipole_eV": "How far joining raises the film's levels against the substrate's, from where a common vacuum level puts them."}, "search": ["the learned potential PET-MAD, with D3's dispersion, relaxed 32 placings, and has a work of separation of 0.74 J/m² for this one", "ZnS ends, before relaxing and in one cell of its face, in ZnS, ZnS at 1.9 Å", "TiN ends, before relaxing and in one cell of its face, in TiN, TiN at 2.1 Å"], "other_endings": [], "bonding": "shortest distance across 2.64 Å (Ti–Zn, the film's atom first); contacts within 1.17 times their covalent radii and 0.7 Å of both atoms' shortest: Ti–Zn 1.2 per nm² at 2.64 Å, Ti–S 4.9 per nm² at 2.65–2.86 Å", "structure": {"cell_A": [[7.595, 5.37, 0.0], [-7.595, 5.37, 0.0], [0.0, 0.0, 44.8]], "symbols": "Zn S Zn S Zn S Zn S Zn S Zn S Zn S Zn S Zn S Zn S Zn S Zn S Zn S Zn S Zn S Zn S Zn S Zn S Zn S Zn S Zn S Zn S Zn S Zn S Zn S Zn S Zn S Zn S Zn S Zn S Zn S Zn S Zn S Zn S Zn S Zn S Zn S Zn S Zn S Zn S Ti N Ti N Ti N Ti N Ti N Ti N Ti N Ti N Ti N Ti N Ti N Ti N Ti N Ti N Ti N Ti N Ti N Ti N Ti N Ti N Ti N Ti N Ti N Ti N Ti N Ti N Ti N Ti N Ti N Ti N Ti N Ti N Ti N Ti N Ti N Ti N Ti N Ti N Ti N Ti N Ti N Ti N Ti N Ti N Ti N Ti N Ti N Ti N Ti N Ti N Ti N Ti N Ti N Ti N", "substrate_atoms": 80, "positions_from_the_learned_potential_A": [[-1.9, 8.44, 7.77], [-0.0, 9.49, 7.21], [-3.8, 5.37, 9.15], [-1.9, 6.71, 9.25], [-1.9, 8.07, 11.16], [3.8, 4.05, 11.11], [-0.0, 10.74, 13.03], [-1.9, 6.71, 13.03], [-1.9, 8.06, 14.93], [-0.0, 9.4, 14.93], [-3.8, 5.37, 16.82], [-1.9, 6.71, 16.82], [-1.9, 8.06, 18.72], [3.8, 4.03, 18.72], [-3.79, 5.4, 20.57], [-1.9, 6.73, 20.65], [-1.93, 8.12, 22.5], [3.77, 4.07, 22.65], [-3.74, 5.63, 24.04], [-1.85, 6.83, 24.44], [1.9, 3.07, 7.77], [3.8, 4.12, 7.21], [0.0, 10.74, 9.15], [-5.7, 6.71, 9.25], [1.9, 2.7, 11.16], [0.0, 4.05, 11.11], [3.8, 5.37, 13.03], [1.9, 1.34, 13.03], [1.9, 2.69, 14.93], [3.8, 4.03, 14.93], [0.0, 0.0, 16.82], [1.9, 1.34, 16.82], [1.9, 2.69, 18.72], [0.0, 4.03, 18.72], [0.0, 0.03, 20.56], [1.91, 1.36, 20.66], [1.91, 2.71, 22.54], [-0.01, 4.01, 22.55], [0.0, 0.16, 24.06], [-5.69, 6.69, 24.43], [1.9, 8.44, 7.77], [-3.8, 4.12, 7.21], [0.0, 5.37, 9.15], [1.9, 6.71, 9.25], [1.9, 8.07, 11.16], [0.0, 9.42, 11.11], [-3.8, 5.37, 13.03], [1.9, 6.71, 13.03], [1.9, 8.06, 14.93], [-3.8, 4.03, 14.93], [0.0, 5.37, 16.82], [1.9, 6.71, 16.82], [1.9, 8.06, 18.72], [0.0, 9.4, 18.72], [-0.02, 5.36, 20.6], [1.9, 6.67, 20.6], [1.94, 8.07, 22.41], [0.02, 9.36, 22.43], [0.06, 5.7, 24.06], [1.94, 6.92, 24.39], [-1.9, 3.07, 7.77], [-0.0, 4.12, 7.21], [3.8, 5.37, 9.15], [-1.9, 1.34, 9.25], [-1.9, 2.7, 11.16], [-3.8, 4.05, 11.11], [-0.0, 5.37, 13.03], [5.7, 6.71, 13.03], [-1.9, 2.69, 14.93], [-0.0, 4.03, 14.93], [3.8, 5.37, 16.82], [5.7, 6.71, 16.82], [-1.9, 2.69, 18.72], [-3.8, 4.03, 18.72], [3.8, 5.34, 20.64], [5.69, 6.71, 20.64], [-1.91, 2.64, 22.55], [-3.75, 4.02, 22.47], [3.68, 5.47, 24.56], [5.69, 6.64, 24.43], [-1.89, 9.21, 37.42], [0.22, 9.51, 37.59], [0.22, 9.51, 35.43], [-1.89, 9.21, 35.45], [-1.89, 9.22, 33.35], [0.22, 9.51, 33.32], [0.21, 9.52, 31.21], [-1.89, 9.22, 31.25], [-1.9, 9.22, 29.12], [0.22, 9.51, 29.13], [0.22, 9.5, 27.17], [-1.88, 9.22, 26.98], [-3.58, 6.83, 37.42], [-1.47, 7.13, 37.59], [-1.47, 7.13, 35.43], [-3.58, 6.83, 35.45], [-3.58, 6.83, 33.35], [-1.47, 7.13, 33.32], [-1.47, 7.13, 31.21], [-3.58, 6.83, 31.25], [-3.59, 6.83, 29.14], [-1.48, 7.13, 29.11], [-1.5, 7.13, 27.07], [-3.6, 6.83, 27.03], [-5.27, 4.44, 37.42], [-3.16, 4.74, 37.59], [-3.16, 4.74, 35.43], [-5.27, 4.44, 35.45], [-5.27, 4.44, 33.35], [-3.16, 4.74, 33.32], [-3.16, 4.74, 31.21], [-5.27, 4.44, 31.25], [-5.27, 4.44, 29.12], [-3.16, 4.73, 29.13], [-3.15, 4.72, 27.16], [-5.27, 4.42, 26.97], [3.17, 5.63, 37.42], [5.28, 5.93, 37.59], [5.28, 5.93, 35.43], [3.17, 5.63, 35.45], [3.17, 5.64, 33.35], [5.28, 5.93, 33.32], [5.28, 5.94, 31.2], [3.17, 5.63, 31.23], [3.19, 5.64, 29.1], [5.29, 5.93, 29.1], [5.33, 5.96, 27.07], [3.2, 5.61, 26.9], [1.48, 3.25, 37.42], [3.59, 3.55, 37.59], [3.59, 3.55, 35.43], [1.48, 3.25, 35.45], [1.48, 3.25, 33.35], [3.59, 3.55, 33.32], [3.59, 3.55, 31.21], [1.48, 3.25, 31.25], [1.49, 3.24, 29.13], [3.59, 3.55, 29.11], [3.6, 3.53, 27.14], [1.48, 3.26, 27.01], [-0.2, 0.86, 37.42], [-5.69, 6.53, 37.59], [-5.69, 6.53, 35.43], [-0.2, 0.86, 35.45], [-0.21, 0.86, 33.35], [-5.69, 6.53, 33.32], [-5.69, 6.53, 31.21], [-0.2, 0.86, 31.25], [-0.2, 0.86, 29.13], [-5.69, 6.53, 29.11], [-5.7, 6.54, 27.06], [-0.19, 0.86, 27.02], [0.64, 7.42, 37.42], [2.75, 7.72, 37.59], [2.75, 7.72, 35.43], [0.64, 7.42, 35.45], [0.64, 7.43, 33.35], [2.75, 7.72, 33.32], [2.75, 7.72, 31.2], [0.64, 7.42, 31.25], [0.63, 7.41, 29.14], [2.74, 7.72, 29.1], [2.7, 7.73, 27.07], [0.6, 7.44, 27.05], [-1.05, 5.04, 37.42], [1.06, 5.34, 37.59], [1.06, 5.34, 35.43], [-1.05, 5.04, 35.45], [-1.05, 5.04, 33.35], [1.06, 5.34, 33.32], [1.06, 5.34, 31.21], [-1.05, 5.04, 31.25], [-1.05, 5.05, 29.13], [1.07, 5.33, 29.12], [1.07, 5.32, 27.14], [-1.04, 5.02, 26.99], [-2.74, 2.65, 37.42], [-0.62, 2.95, 37.59], [-0.63, 2.95, 35.43], [-2.74, 2.65, 35.45], [-2.74, 2.65, 33.35], [-0.63, 2.95, 33.32], [-0.63, 2.95, 31.21], [-2.74, 2.65, 31.25], [-2.76, 2.63, 29.13], [-0.63, 2.95, 29.12], [-0.63, 2.96, 27.14], [-2.75, 2.68, 27.03]], "relaxed_positions_A": [[-1.9, 8.44, 7.77], [-0.0, 9.49, 7.21], [-3.8, 5.37, 9.15], [-1.9, 6.71, 9.25], [-1.9, 8.07, 11.16], [3.8, 4.05, 11.11], [0.0, 10.74, 13.03], [-1.9, 6.71, 13.03], [-1.9, 8.06, 14.93], [0.0, 9.4, 14.93], [-3.8, 5.37, 16.82], [-1.9, 6.71, 16.82], [-1.9, 8.06, 18.72], [3.8, 4.03, 18.72], [-3.78, 5.4, 20.6], [-1.87, 6.72, 20.63], [-1.86, 8.08, 22.53], [3.81, 4.01, 22.49], [-3.61, 5.19, 24.55], [-1.83, 6.86, 24.45], [1.9, 3.07, 7.77], [3.8, 4.12, 7.21], [0.0, 10.74, 9.15], [-5.7, 6.71, 9.25], [1.9, 2.7, 11.16], [0.0, 4.05, 11.11], [3.8, 5.37, 13.03], [1.9, 1.34, 13.03], [1.9, 2.69, 14.93], [3.8, 4.03, 14.93], [0.0, 0.0, 16.82], [1.9, 1.34, 16.82], [1.9, 2.69, 18.72], [0.0, 4.03, 18.72], [0.04, 0.03, 20.57], [1.92, 1.38, 20.64], [1.94, 2.64, 22.62], [0.05, 4.02, 22.56], [0.08, 0.26, 23.99], [-5.57, 6.62, 24.44], [1.9, 8.44, 7.77], [-3.8, 4.12, 7.21], [0.0, 5.37, 9.15], [1.9, 6.71, 9.25], [1.9, 8.07, 11.16], [0.0, 9.42, 11.11], [-3.8, 5.37, 13.03], [1.9, 6.71, 13.03], [1.9, 8.06, 14.93], [-3.8, 4.03, 14.93], [0.0, 5.37, 16.82], [1.9, 6.71, 16.82], [1.9, 8.06, 18.72], [0.0, 9.4, 18.72], [0.01, 5.36, 20.62], [1.91, 6.71, 20.62], [1.99, 8.1, 22.48], [0.05, 9.38, 22.43], [0.04, 5.76, 24.03], [2.0, 6.86, 24.45], [-1.9, 3.07, 7.77], [-0.0, 4.12, 7.21], [3.8, 5.37, 9.15], [-1.9, 1.34, 9.25], [-1.9, 2.7, 11.16], [-3.8, 4.05, 11.11], [0.0, 5.37, 13.03], [5.7, 6.71, 13.03], [-1.9, 2.69, 14.93], [0.0, 4.03, 14.93], [3.8, 5.37, 16.82], [5.7, 6.71, 16.82], [-1.9, 2.69, 18.72], [-3.8, 4.03, 18.72], [3.82, 5.38, 20.59], [5.72, 6.72, 20.63], [-1.89, 2.72, 22.54], [-3.74, 4.06, 22.48], [3.83, 5.66, 24.02], [5.77, 6.72, 24.44], [-1.93, 9.21, 37.46], [0.18, 9.51, 37.64], [0.18, 9.51, 35.47], [-1.93, 9.21, 35.49], [-1.93, 9.21, 33.39], [0.18, 9.51, 33.37], [0.18, 9.51, 31.25], [-1.93, 9.21, 31.29], [-1.94, 9.19, 29.17], [0.18, 9.51, 29.15], [0.19, 9.5, 27.19], [-1.94, 9.21, 27.03], [-3.62, 6.82, 37.46], [-1.51, 7.12, 37.64], [-1.51, 7.12, 35.47], [-3.62, 6.82, 35.49], [-3.62, 6.82, 33.39], [-1.51, 7.12, 33.37], [-1.51, 7.12, 31.25], [-3.62, 6.82, 31.29], [-3.61, 6.8, 29.17], [-1.52, 7.12, 29.14], [-1.52, 7.14, 27.08], [-3.63, 6.85, 27.09], [-5.31, 4.43, 37.46], [-3.2, 4.73, 37.64], [-3.2, 4.73, 35.47], [-5.31, 4.43, 35.49], [-5.31, 4.44, 33.39], [-3.2, 4.73, 33.37], [-3.2, 4.73, 31.26], [-5.31, 4.43, 31.29], [-5.28, 4.44, 29.17], [-3.2, 4.73, 29.14], [-3.19, 4.67, 27.1], [-5.34, 4.42, 27.05], [3.13, 5.63, 37.46], [5.24, 5.93, 37.64], [5.24, 5.93, 35.47], [3.13, 5.63, 35.49], [3.13, 5.63, 33.39], [5.24, 5.93, 33.37], [5.25, 5.93, 31.24], [3.13, 5.63, 31.29], [3.16, 5.64, 29.18], [5.25, 5.93, 29.14], [5.26, 5.96, 27.13], [3.15, 5.61, 27.04], [1.44, 3.24, 37.46], [3.55, 3.54, 37.64], [3.55, 3.54, 35.47], [1.44, 3.24, 35.49], [1.44, 3.24, 33.39], [3.55, 3.54, 33.37], [3.55, 3.54, 31.25], [1.45, 3.24, 31.3], [1.46, 3.23, 29.18], [3.55, 3.54, 29.14], [3.56, 3.54, 27.18], [1.44, 3.26, 27.05], [-0.24, 0.85, 37.46], [-5.73, 6.52, 37.64], [-5.73, 6.52, 35.47], [-0.24, 0.85, 35.49], [-0.25, 0.86, 33.39], [-5.73, 6.52, 33.37], [-5.73, 6.53, 31.25], [-0.24, 0.86, 31.3], [-0.24, 0.85, 29.18], [-5.73, 6.52, 29.14], [-5.75, 6.56, 27.09], [-0.23, 0.85, 27.07], [0.6, 7.42, 37.46], [2.71, 7.72, 37.64], [2.71, 7.72, 35.47], [0.6, 7.42, 35.49], [0.6, 7.42, 33.39], [2.71, 7.72, 33.37], [2.7, 7.7, 31.25], [0.6, 7.42, 31.3], [0.58, 7.42, 29.19], [2.7, 7.72, 29.13], [2.66, 7.7, 27.11], [0.57, 7.43, 27.09], [-1.09, 5.03, 37.46], [1.02, 5.33, 37.64], [1.02, 5.33, 35.47], [-1.09, 5.03, 35.49], [-1.09, 5.03, 33.39], [1.02, 5.33, 33.37], [1.01, 5.33, 31.24], [-1.09, 5.03, 31.29], [-1.12, 5.04, 29.18], [1.02, 5.32, 29.15], [1.02, 5.32, 27.18], [-1.08, 5.01, 27.02], [-2.78, 2.64, 37.46], [-0.67, 2.94, 37.64], [-0.67, 2.94, 35.47], [-2.78, 2.64, 35.49], [-2.78, 2.65, 33.39], [-0.67, 2.94, 33.37], [-0.66, 2.94, 31.25], [-2.78, 2.64, 31.3], [-2.8, 2.65, 29.19], [-0.67, 2.95, 29.14], [-0.67, 2.95, 27.16], [-2.79, 2.65, 27.09]], "largest_force_eV_per_A": 0.046}, "run_times": ["structure search with the learned potential PET-MAD and D3 (188 atoms): 298 s on 16 vCPUs (AMD EPYC).", "r²SCAN+rVV10 potentials and edges of a bulk crystal in our DFT code (2 atoms): 4 s on 16 vCPUs (AMD EPYC).", "HSE06 band edges of a bulk crystal in our DFT code (2 atoms): 9 s on 16 vCPUs (Intel Xeon).", "r²SCAN+rVV10 relaxation of a slab in our DFT code, 3 runs (80 to 188 atoms): 26 to 1,056 s each on 16 vCPUs (AMD EPYC, Intel Xeon).", "r²SCAN+rVV10 single point of a slab in our DFT code (188 atoms): 282 s on 60 vCPUs (AMD EPYC).", "r²SCAN+rVV10 single point of a slab in our DFT code, 2 runs (80 to 108 atoms): 89 to 109 s each on 16 vCPUs (Intel Xeon)."]}